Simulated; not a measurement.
{"formula": "Sr3PdGa10O20", "space_group": "C2/m", "property": "orbital make-up of the electronic states", "method": {"name": "r²SCAN, with Löwdin's projections of the states", "program": "our DFT code", "known_error": "In our tests on 61 crystals, our DFT code and VASP agreed within 0.05 eV on a centre and 1 point on a share nine times in ten, but another choice of orbitals often changes a share by 10 to 60% of itself, and typically moves a centre by 0.1 eV, or by 0.3 for an early metal's d and 0.7 for a metal's p."}, "notes": ["Our DFT code projects the states on free atoms' orbitals, made orthogonal by Löwdin's method, and our own script averages over energy, so counts and shares are approximate.", "A shell's centre is the mean energy of the middle 80% of its filled states, over all its element's atoms, and its marks are the means around their 10% and 90% points. Its count includes its share of the bonds, so a formally empty shell has one too.", "What a shell has below the lowest energy that is counted, as in the 2s bands of N, O and F, is left out, so its count can be short.", "Energies are from the valence-band top, and states are counted down to −12 eV, or −17 for Ga 4s. A shell may have gaps between its marks, so its centre is a mean and needn't be a level. Weight in a distant band can pull a mark far out, and the centre too.", "The shares of the highest filled and the lowest empty state are means over any states that are degenerate with them. Those within 0.3 eV can differ, since a flatter band nearby can outweigh that state.", "The rest of the states lies in shells that aren't named, such as most elements' outer s, or in no orbital, as between the atoms. Most metals' empty p shells aren't projected on, so their neighbours' counts and shares take in part of that weight.", "The empty d shell of Sr is projected on for the shares, and not for the counts.", "The d shell of Sr is wide enough to take in part of the neighbours' states, so its weight in the filled states can be too high.", "The remaining notes are on the crystal's structure and ground state.", "In our tests on compounds of Rh, Ir, Pd, Pt or Au with oxygen or a halogen, the gap in r²SCAN was typically 30 to 50% narrower than HSE06's, which may itself be too wide."], "structure": {"cell": {"a": 15.509, "b": 11.621, "c": 5.153, "beta": 108.75}, "sites": [["Sr", "2a", 0, 0, 0], ["Sr", "4i", 0.2749, 0, 0.291], ["Pd", "2b", 0, 0.5, 0], ["Ga", "4h", 0, 0.3672, 0.5], ["Ga", "8j", 0.1385, 0.2838, 0.168], ["Ga", "8j", 0.1424, 0.1361, 0.6549], ["O", "4i", 0.0943, 0, 0.4948], ["O", "4i", 0.4326, 0, 0.6019], ["O", "8j", 0.0752, 0.382, 0.8876], ["O", "8j", 0.0802, 0.2528, 0.4248], ["O", "8j", 0.1408, 0.1407, 0.011], ["O", "8j", 0.2407, 0.3632, 0.3493]], "relaxed_in": "r²SCAN", "starting_structure": "a guess, made by putting other elements into another crystal's structure, and relaxing or resizing it with learned potentials"}, "values": {"filled_shells": {"Pd 4d": {"electrons_per_atom": 7.9, "centre_eV": -3.4, "lower_mark_eV": -5.9, "upper_mark_eV": -0.4}, "Ga 4s": {"electrons_per_atom": 0.5, "centre_eV": -5.8, "lower_mark_eV": -7.6, "upper_mark_eV": -3.5}, "Ga 4p": {"electrons_per_atom": 0.8, "centre_eV": -3.55, "lower_mark_eV": -5.5, "upper_mark_eV": -1.8}, "O 2p": {"electrons_per_atom": 5.0, "centre_eV": -2.49, "lower_mark_eV": -5.4, "upper_mark_eV": -0.8}}, "shares_within_0.3_eV_of_the_valence_band_top_percent": {"O 2p": 72, "Pd 4d": 23, "Sr 4d": 1, "Ga 4p": 1, "the rest": 2}, "shares_within_0.3_eV_of_the_conduction_band_bottom_percent": {"O 2p": 45, "Pd 4d": 42, "Ga 4p": 3, "Sr 4d": 1, "Ga 4s": 1, "the rest": 8}, "shares_of_the_highest_filled_state_percent": {"O 2p": 70, "Pd 4d": 24, "Sr 4d": 2, "Ga 4p": 1, "the rest": 2}, "shares_of_the_lowest_empty_state_percent": {"O 2p": 45, "Pd 4d": 42, "Ga 4p": 3, "Ga 4s": 1, "the rest": 9}}, "ground_state": {"method": "r²SCAN", "program": "our DFT code", "energy_above_hull_meV_per_atom": 0, "magnetic_order": "none"}, "run_times": {"this_property": ["Our DFT code, r²SCAN single point with density of states, 2 runs (34 atoms, 45 k-points, 432-point k-mesh for the density of states): 77 to 95 s each on 16 vCPUs (AMD EPYC).", "Of these, the runs added for the analysis of the shells (methods run: r²SCAN) used 21 vCPU-minutes.", "Of these, the runs added for the analysis of the band edges (methods run: r²SCAN) used 25 vCPU-minutes.", "A calculation may also rest on runs that weren't added for it."]}}